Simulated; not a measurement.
{"series": "Wet etching by HO₂⁻, as an oxidant, with 3 further water molecules: SiF₃ bound to a larger piece of Si or SiGe", "what_changes": "the group that leaves", "about": "These values are gathered from the members' own records, and the series may have further members that aren't given here. A pair of members is compared in the methods that have both. The methods disagree on it if two put it in opposite orders, each by more than any stated margin, and it's otherwise too close to tell if one is within that margin. Signs are counted likewise. A percentage is null where the mean size is within the margin. Agreement between methods doesn't show that they're right.", "quantities": [{"quantity": "the free-energy barrier at 25 °C, in kJ/mol, as the largest rise from the separate reactants, their complex or an intermediate", "methods_and_checks": ["Each cluster is a free molecule, whose name gives the bond that breaks after a dash, or as atoms 1 and 2 of its SMILES, and one step's rate isn't a film's etch rate. The functionals' values are def2-TZVPD single points by PySCF 2.15.1, in SMD water unless another continuum is named, on B3LYP-D4's structures, which a learned potential proposed, and with B3LYP-D4's vibrations. Any CCSD(T) is Psi4 1.11's DLPNO, with MP2's correction to the basis limit and ωB97M-V's solvation. The separate reactants are the cluster alone, and the etchant with its waters, each at 1 mol/L but for water, which is pure. Every method's barrier is along the path whose top is the lowest found by ωB97M-V, though it may start from a minimum beside that path, and every method's highest free energy is on that same path, which needn't be the lowest by the other methods. These calculations missed their check against measurements. ωB97M-V's barriers are 13 kJ/mol (17%) off on average for molecules in water, and order 49 of 53 clearly different pairs rightly, but its differences are about as far off as the measured ones are large. Against films' etch rates it's 27 kJ/mol (30%) off for Si, Ge and their compounds, and 44 (54%) too low for metals' oxides. It orders only 24 of 35 clear pairs of films rightly, and wrongly makes nitride faster than silica in dilute HF, and Ge slower than Si in H₂O₂.", "In our oxidations by peroxides, ωB97M-V is on average 14 kJ/mol (about 12% of the barrier) above CCSD(T) at 100 highest saddles whose O–O is over 1.7 Å, by up to 49, but on average level with it at 292 shorter ones. So a barrier with a long O–O is probably too high, and its choice between two mechanisms with unlike O–O lengths is unreliable.", "The products' complex is the lowest oxidised form that was found, which may lie further steps beyond the last saddle."], "members": [{"member": "SiF₃–SiH₃", "note": "Oxidation in several steps.", "ωB97M-V": 66.2, "PBE0-D3(BJ)": 62.5, "r²SCAN-D4": 48.1, "LC-ωPBE-D3(BJ)": 70.8, "CCSD(T)": 77.2, "ωB97M-V in C-PCM": 70.3}, {"member": "SiF₃–SiH(SiH₃)₂", "note": "Oxidation in several steps. Its record lists a doubt.", "ωB97M-V": 43.9, "PBE0-D3(BJ)": 38.3, "r²SCAN-D4": 30.9, "LC-ωPBE-D3(BJ)": 63.6, "ωB97M-V in C-PCM": 44.9}, {"member": "SiF₃–Si(SiH₃)₃", "note": "Oxidation in several steps.", "ωB97M-V": 35.7, "PBE0-D3(BJ)": 38.8, "r²SCAN-D4": 31.8, "LC-ωPBE-D3(BJ)": 53.1, "ωB97M-V in C-PCM": 37.4}, {"member": "SiF₃–Si(SiH₃)₂GeH₃", "note": "Oxidation in several steps.", "ωB97M-V": 37.4, "PBE0-D3(BJ)": 43.3, "r²SCAN-D4": 36.0, "LC-ωPBE-D3(BJ)": 57.5, "ωB97M-V in C-PCM": 37.7}, {"member": "SiF₃–Si(SiH₃)(GeH₃)₂", "note": "Oxidation in several steps.", "ωB97M-V": 39.4, "PBE0-D3(BJ)": 42.9, "r²SCAN-D4": 36.1, "LC-ωPBE-D3(BJ)": 58.5, "ωB97M-V in C-PCM": 38.6}, {"member": "SiF₃–Si(GeH₃)₃", "note": "Oxidation in several steps. Its record lists a doubt.", "ωB97M-V": 41.0, "PBE0-D3(BJ)": 44.7, "r²SCAN-D4": 39.1, "LC-ωPBE-D3(BJ)": 57.3, "ωB97M-V in C-PCM": 42.5}, {"member": "SiF₃–Ge(SiH₃)₃", "note": "Oxidation in several steps.", "ωB97M-V": 39.7, "PBE0-D3(BJ)": 36.7, "r²SCAN-D4": 30.1, "LC-ωPBE-D3(BJ)": 59.3, "ωB97M-V in C-PCM": 35.7}, {"member": "SiF₃–Ge(GeH₃)₃", "note": "Oxidation in several steps. Its record lists a doubt.", "ωB97M-V": 38.1, "PBE0-D3(BJ)": 41.2, "r²SCAN-D4": 35.4, "LC-ωPBE-D3(BJ)": 55.3, "ωB97M-V in C-PCM": 43.2}], "agreement": {"margin": 4.0, "all methods": {"on_each_member's_sign": {"agree": 8, "disagree": 0}, "on_each_pair's_order": {"agree": 8, "disagree": 4, "too_close_to_tell": 16}}, "PBE0-D3(BJ) against ωB97M-V": {"on_each_member's_sign": {"agree": 8, "disagree": 0}, "on_each_pair's_order": {"agree": 8, "disagree": 2, "too_close_to_tell": 18}, "mean_difference": 0.875, "mean_absolute_difference_as_percent_of_the_mean_size": 9.3, "mean_absolute_difference_in_changes_between_members_as_percent_of_their_mean_size": 53.7}, "r²SCAN-D4 against ωB97M-V": {"on_each_member's_sign": {"agree": 8, "disagree": 0}, "on_each_pair's_order": {"agree": 8, "disagree": 3, "too_close_to_tell": 17}, "mean_difference": -6.74, "mean_absolute_difference_as_percent_of_the_mean_size": 15.8, "mean_absolute_difference_in_changes_between_members_as_percent_of_their_mean_size": 76.0}, "LC-ωPBE-D3(BJ) against ωB97M-V": {"on_each_member's_sign": {"agree": 8, "disagree": 0}, "on_each_pair's_order": {"agree": 13, "disagree": 0, "too_close_to_tell": 15}, "mean_difference": 16.8, "mean_absolute_difference_as_percent_of_the_mean_size": 39.3, "mean_absolute_difference_in_changes_between_members_as_percent_of_their_mean_size": 52.7}, "ωB97M-V in C-PCM against ωB97M-V": {"on_each_member's_sign": {"agree": 8, "disagree": 0}, "on_each_pair's_order": {"agree": 12, "disagree": 0, "too_close_to_tell": 16}, "mean_difference": 1.11, "mean_absolute_difference_as_percent_of_the_mean_size": 5.4, "mean_absolute_difference_in_changes_between_members_as_percent_of_their_mean_size": 36.4}}}, {"quantity": "the path's highest free energy above the separate reactants at 25 °C, in kJ/mol", "methods_and_checks": ["Each cluster is a free molecule, whose name gives the bond that breaks after a dash, or as atoms 1 and 2 of its SMILES, and one step's rate isn't a film's etch rate. The functionals' values are def2-TZVPD single points by PySCF 2.15.1, in SMD water unless another continuum is named, on B3LYP-D4's structures, which a learned potential proposed, and with B3LYP-D4's vibrations. Any CCSD(T) is Psi4 1.11's DLPNO, with MP2's correction to the basis limit and ωB97M-V's solvation. The separate reactants are the cluster alone, and the etchant with its waters, each at 1 mol/L but for water, which is pure. Every method's barrier is along the path whose top is the lowest found by ωB97M-V, though it may start from a minimum beside that path, and every method's highest free energy is on that same path, which needn't be the lowest by the other methods. These calculations missed their check against measurements. ωB97M-V's barriers are 13 kJ/mol (17%) off on average for molecules in water, and order 49 of 53 clearly different pairs rightly, but its differences are about as far off as the measured ones are large. Against films' etch rates it's 27 kJ/mol (30%) off for Si, Ge and their compounds, and 44 (54%) too low for metals' oxides. It orders only 24 of 35 clear pairs of films rightly, and wrongly makes nitride faster than silica in dilute HF, and Ge slower than Si in H₂O₂.", "In our oxidations by peroxides, ωB97M-V is on average 14 kJ/mol (about 12% of the barrier) above CCSD(T) at 100 highest saddles whose O–O is over 1.7 Å, by up to 49, but on average level with it at 292 shorter ones. So a barrier with a long O–O is probably too high, and its choice between two mechanisms with unlike O–O lengths is unreliable.", "The products' complex is the lowest oxidised form that was found, which may lie further steps beyond the last saddle."], "members": [{"member": "SiF₃–SiH₃", "ωB97M-V": 43.5, "PBE0-D3(BJ)": 50.0, "r²SCAN-D4": 40.8, "LC-ωPBE-D3(BJ)": 50.6, "CCSD(T)": 55.3, "ωB97M-V in C-PCM": 45.1}, {"member": "SiF₃–SiH(SiH₃)₂", "ωB97M-V": 31.7, "PBE0-D3(BJ)": 38.3, "r²SCAN-D4": 30.9, "LC-ωPBE-D3(BJ)": 39.7, "ωB97M-V in C-PCM": 31.8}, {"member": "SiF₃–Si(SiH₃)₃", "ωB97M-V": 33.1, "PBE0-D3(BJ)": 38.8, "r²SCAN-D4": 31.8, "LC-ωPBE-D3(BJ)": 40.0, "ωB97M-V in C-PCM": 35.5}, {"member": "SiF₃–Si(SiH₃)₂GeH₃", "ωB97M-V": 37.2, "PBE0-D3(BJ)": 43.3, "r²SCAN-D4": 36.0, "LC-ωPBE-D3(BJ)": 44.4, "ωB97M-V in C-PCM": 36.3}, {"member": "SiF₃–Si(SiH₃)(GeH₃)₂", "ωB97M-V": 37.6, "PBE0-D3(BJ)": 42.9, "r²SCAN-D4": 36.1, "LC-ωPBE-D3(BJ)": 43.7, "ωB97M-V in C-PCM": 38.6}, {"member": "SiF₃–Si(GeH₃)₃", "ωB97M-V": 41.0, "PBE0-D3(BJ)": 44.7, "r²SCAN-D4": 39.1, "LC-ωPBE-D3(BJ)": 46.3, "ωB97M-V in C-PCM": 42.5}, {"member": "SiF₃–Ge(SiH₃)₃", "ωB97M-V": 31.5, "PBE0-D3(BJ)": 36.7, "r²SCAN-D4": 30.1, "LC-ωPBE-D3(BJ)": 38.1, "ωB97M-V in C-PCM": 33.3}, {"member": "SiF₃–Ge(GeH₃)₃", "ωB97M-V": 38.1, "PBE0-D3(BJ)": 41.2, "r²SCAN-D4": 35.4, "LC-ωPBE-D3(BJ)": 43.3, "ωB97M-V in C-PCM": 43.2}], "agreement": {"margin": 4.0, "all methods": {"on_each_member's_sign": {"agree": 8, "disagree": 0}, "on_each_pair's_order": {"agree": 11, "disagree": 0, "too_close_to_tell": 17}}, "PBE0-D3(BJ) against ωB97M-V": {"on_each_member's_sign": {"agree": 8, "disagree": 0}, "on_each_pair's_order": {"agree": 16, "disagree": 0, "too_close_to_tell": 12}, "mean_difference": 5.27, "mean_absolute_difference_as_percent_of_the_mean_size": 14.4, "mean_absolute_difference_in_changes_between_members_as_percent_of_their_mean_size": 28.5}, "r²SCAN-D4 against ωB97M-V": {"on_each_member's_sign": {"agree": 8, "disagree": 0}, "on_each_pair's_order": {"agree": 17, "disagree": 0, "too_close_to_tell": 11}, "mean_difference": -1.69, "mean_absolute_difference_as_percent_of_the_mean_size": 4.6, "mean_absolute_difference_in_changes_between_members_as_percent_of_their_mean_size": 15.6}, "LC-ωPBE-D3(BJ) against ωB97M-V": {"on_each_member's_sign": {"agree": 8, "disagree": 0}, "on_each_pair's_order": {"agree": 14, "disagree": 0, "too_close_to_tell": 14}, "mean_difference": 6.55, "mean_absolute_difference_as_percent_of_the_mean_size": 17.8, "mean_absolute_difference_in_changes_between_members_as_percent_of_their_mean_size": 22.2}, "ωB97M-V in C-PCM against ωB97M-V": {"on_each_member's_sign": {"agree": 8, "disagree": 0}, "on_each_pair's_order": {"agree": 14, "disagree": 0, "too_close_to_tell": 14}, "mean_difference": 1.57, "mean_absolute_difference_as_percent_of_the_mean_size": 4.9, "mean_absolute_difference_in_changes_between_members_as_percent_of_their_mean_size": 38.4}}}]}